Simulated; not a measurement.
{"material": "amorphous As₃₉Te₆₁", "family": "chalcogenide glasses", "design": {"Ge": 0, "As": 39, "Sb": 0, "Si": 0, "Ga": 0, "chalcogens": {"Te": 100}}, "nominal_atomic_percent": {"As": 39, "Te": 61.0}, "method": "One small cell of this glass, which a learned potential quenched from the melt. r²SCAN-D3 in the DFT code relaxed the atoms without spin, in a cell whose volume the potential had set, and HSE06 was run on the result. A gap lies between a cell's highest filled and lowest empty levels at Γ. The gap without tail states leaves about four orbitals per hundred atoms out of each band. The formation energy is from the elements' crystals, with no correction. The quench is many orders of magnitude faster than any real melt's, and the glass has no hydrogen or pores, so a deposited film may be denser or lighter. This composition may crystallise or unmix when it is really melted. In tests r²SCAN-D3 lowered the potential's resting cells by 20 to 75 meV/atom, so the potential's structures are approximate.", "check_against_measurements": "None of these values has been checked against measurements.", "atoms_in_the_cell": {"As": 32, "Te": 50}, "shows_crystalline_order": false, "formation_energy_ev_per_atom": 0.122, "r2scan_gap_ev": 0.501, "r2scan_gap_without_tail_states_ev": 0.86, "hse06_gap_ev": 0.754, "hse06_gap_without_tail_states_ev": 1.172, "relaxation": {"converged": true, "steps": 29, "energy_change_ev": -3.799, "largest_force_left_ev_per_angstrom": 0.046}, "structure_from_the_learned_potential": {"cubic_cell_side_angstrom": 13.87, "positions_angstrom": {"As": [[11.738, 1.964, 6.376], [7.456, 10.168, 8.332], [1.677, 9.604, 9.783], [6.26, 9.805, 6.177], [8.293, 12.972, 13.617], [12.455, 0.678, 9.52], [1.81, 5.542, 0.444], [7.443, 9.085, 0.913], [11.397, 2.783, 3.997], [12.433, 12.331, 1.162], [6.296, 6.559, 5.857], [12.041, 4.037, 7.718], [6.262, 10.762, 12.113], [11.005, 9.946, 13.347], [3.381, 13.84, 3.43], [8.693, 2.687, 1.169], [7.859, 4.604, 12.11], [13.705, 10.302, 1.962], [5.379, 13.086, 11.784], [7.167, 4.226, 5.946], [13.808, 13.303, 13.18], [4.984, 3.609, 13.665], [13.392, 6.774, 5.715], [1.8, 1.948, 11.453], [3.583, 6.655, 1.872], [6.068, 6.562, 8.415], [1.069, 4.193, 10.617], [4.185, 12.433, 9.713], [5.464, 12.222, 6.212], [2.977, 11.942, 6.479], [6.535, 4.124, 8.381], [11.106, 5.988, 6.432]], "Te": [[5.989, 13.615, 3.99], [9.157, 1.739, 6.984], [1.777, 11.387, 12.9], [9.644, 5.892, 13.632], [5.205, 9.88, 9.806], [8.578, 11.71, 11.318], [9.438, 4.466, 9.946], [2.428, 7.353, 8.633], [6.237, 6.55, 11.486], [5.921, 5.53, 1.428], [13.014, 2.505, 0.229], [13.788, 8.764, 11.605], [13.224, 12.683, 5.19], [9.315, 1.694, 9.824], [8.449, 7.719, 8.536], [10.055, 5.057, 4.229], [2.79, 8.367, 6.068], [8.54, 9.913, 4.855], [0.102, 10.584, 7.909], [12.144, 12.649, 11.248], [10.187, 1.043, 13.552], [11.456, 9.435, 8.424], [9.178, 12.729, 5.834], [12.183, 8.284, 1.149], [10.531, 12.243, 8.182], [9.311, 8.242, 12.185], [2.587, 3.069, 0.862], [12.765, 4.488, 12.082], [7.992, 7.695, 3.098], [3.669, 13.267, 13.787], [3.712, 8.73, 0.238], [13.506, 0.257, 2.784], [4.343, 2.2, 10.745], [12.337, 6.957, 10.06], [9.262, 11.037, 1.371], [3.939, 3.634, 8.382], [6.14, 13.569, 8.362], [3.879, 5.725, 5.323], [12.478, 10.176, 4.289], [2.532, 0.61, 5.87], [2.74, 5.884, 11.833], [5.153, 3.116, 4.728], [6.267, 1.589, 0.9], [13.777, 5.814, 3.27], [5.264, 10.216, 1.966], [1.163, 0.675, 9.184], [0.966, 3.407, 4.287], [0.666, 4.593, 6.895], [2.773, 11.304, 3.922], [9.165, 1.448, 3.465]]}}, "structure_relaxed_by_dft": {"cubic_cell_side_angstrom": 13.87, "positions_angstrom": {"As": [[11.524, 2.121, 6.153], [7.329, 9.69, 8.102], [1.661, 9.542, 9.734], [6.148, 8.9, 5.99], [8.023, 12.914, 13.417], [12.032, 0.468, 9.556], [1.818, 5.486, 0.363], [7.216, 9.513, 0.957], [11.451, 2.995, 3.787], [12.296, 12.658, 1.095], [6.773, 6.535, 6.103], [11.851, 4.129, 7.528], [6.104, 10.812, 11.799], [10.929, 10.087, 13.613], [3.59, 13.712, 3.428], [8.622, 2.546, 1.174], [7.817, 4.749, 12.416], [13.799, 10.879, 1.948], [5.463, 13.237, 11.766], [8.0, 3.948, 6.751], [13.556, 13.551, 12.999], [4.854, 3.388, 0.129], [13.747, 6.595, 5.628], [1.253, 1.97, 11.033], [3.435, 6.594, 1.883], [6.18, 6.359, 8.653], [0.82, 4.386, 10.71], [4.038, 13.5, 9.758], [5.252, 11.893, 6.522], [2.819, 12.393, 6.636], [6.543, 3.927, 8.788], [11.328, 6.198, 6.205]], "Te": [[6.039, 12.911, 4.209], [9.046, 1.442, 6.952], [1.594, 11.746, 12.772], [9.762, 6.078, 13.832], [5.161, 9.771, 9.565], [8.59, 11.563, 11.204], [9.417, 4.151, 10.323], [2.481, 7.289, 8.615], [6.241, 6.593, 11.657], [5.759, 5.376, 1.537], [12.514, 2.985, 0.544], [0.011, 8.374, 11.372], [12.623, 13.223, 5.148], [8.912, 1.426, 10.282], [8.569, 7.411, 8.738], [10.06, 5.194, 4.173], [3.305, 8.489, 6.29], [8.943, 9.071, 5.144], [0.123, 10.537, 7.872], [12.25, 12.283, 11.12], [9.883, 1.028, 13.243], [11.461, 9.632, 8.571], [8.836, 11.768, 5.381], [12.516, 8.626, 1.152], [10.872, 12.688, 7.715], [9.477, 8.419, 12.303], [2.283, 2.968, 1.06], [12.663, 4.809, 12.327], [8.608, 7.901, 2.496], [3.705, 13.258, 13.708], [3.578, 8.764, 0.457], [13.648, 0.423, 2.648], [3.844, 2.162, 10.557], [12.356, 7.08, 9.469], [9.014, 11.38, 1.491], [4.013, 3.906, 7.902], [6.191, 13.65, 8.275], [4.572, 5.316, 5.366], [12.361, 10.572, 4.097], [3.064, 1.055, 5.725], [3.048, 5.406, 11.899], [6.426, 3.198, 4.81], [6.208, 1.463, 1.398], [13.809, 5.612, 3.2], [5.047, 10.16, 2.385], [0.621, 1.088, 8.624], [1.325, 3.255, 4.183], [0.568, 4.319, 6.914], [2.429, 11.46, 4.209], [9.469, 1.275, 3.327]]}}, "run_times": ["a learned potential's quench at 0.5 K/ps in LAMMPS, 4 melts to a run, 4 runs (400 atoms): 4,642 to 4,700 s each on 4 vCPUs (Intel Xeon).", "a learned potential's quench of 6 small cells in LAMMPS (82 atoms): 190 s on 4 vCPUs (Intel Xeon).", "r²SCAN-D3 relaxation, 6 runs (82 atoms): 187 to 365 s each on 16 vCPUs (AMD EPYC).", "r²SCAN-D3 single point, 6 runs (82 atoms): 10 to 35 s each on 16 vCPUs (AMD EPYC, Intel Xeon).", "HSE06 single point, 6 runs (82 atoms): 28 to 92 s each on 16 vCPUs (AMD EPYC, Intel Xeon)."]}